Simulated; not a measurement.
{"property": "cleavage with guests", "host": "Ru", "host_structure": "hcp", "plane": "(0 0 0 1)", "guest": "Cu on Ru sites", "coverage": "3.95 per nm², which is 1 in 4 of the plane's own cells", "series": ["The cleavage of hcp Ru on (0 0 0 1), with guests on Ru sites, 1 in 4 cells", "The cleavage of hcp Ru on (0 0 0 1), with Cu on Ru sites"], "definition": "The guests lie in an ordered sheet at the cut. The work of separation is the energy to part the crystal at a cut, per unit area, and so is the sum of the two new faces' energies. The rigid one moves the two sides apart with no atom relaxed, and the traction is its slope with the opening. The relaxed work's change for each guest is the guest's energy on the new face less that in the crystal, which is the segregation energy in Rice and Wang's theory of embrittlement. A negative one weakens the crystal. The number of guests is fixed, as in a fast fracture, and every cell is neutral. The relaxed work takes them from their lowest form in the crystal to their lowest on a face, and the rigid one parts the crystal as it has relaxed around them. The rigid values are those of one cut. The cut one layer further along, or one that leaves the guests on the other half, can be weaker. Other defects of the same atoms in the crystal, such as an interstitial guest beside a vacancy, weren't searched, and may be lower. The z axis is the plane's normal, so a slab's upper face is (0 0 0 1).", "method": "r²SCAN in VASP 6.6.1 (a patched build), on 32 sites that are 17.0 Å thick, in a cell of 5.41 × 5.41 Å at 60°, with about 12.5 Å of vacuum once they're apart. The learned potential PET-MAD ranked the plane's cuts, of which r²SCAN's lowest was taken, and searched the clean faces for a reconstruction in this cell. It then relaxed the guest from the faces' outermost Ru sites, and from each sort of Ru site in the crystal, in 22 relaxations. r²SCAN relaxed the lowest forms, and every value and structure here is DFT's. In the crystal the plane's lattice and the cell's lean were held, and its height relaxed on the coarser mesh, so the traction at no opening isn't quite zero. The guest was given no moment of its own in its relaxations. In the guest's relaxations, the host's own atoms were given moments only on a face whose clean form has some. Proposed forms in which a layer peels off, or a whole dense plane of a clean face slides onto other sites, were left out, since in a metastable crystal they begin another phase. The slab's middle, with 8 of its atoms, was held as in the crystal. The rest was relaxed on 25 k-points, and the energy is on 75 k-points, with Methfessel–Paxton smearing of 0.16 eV and, where its faces differ, a dipole correction. A relaxation had that only if the slab has a gap and its two vacuum levels differ by over 1 eV. The closed cell has the same points in the plane, and its cut was opened by lengthening its third vector, with fewer points along that as it opens, which can move the curve's tail by up to 3% of the work. All values are from plane waves to 600 eV and the PAW datasets Ru_sv_GW and Cu_GW. Stresses were corrected for the basis's Pulay stress. Moments, parallel on each face, were tried on any d elements among the atoms that lose bonds. A magnetic state is given if it's over 4 meV lower, so where moments are just setting in, a traction can be too high by a few per cent of the peak. PBEsol, RPBE and r²SCAN+rVV10 repeated the key energies, and the traction at r²SCAN's peak, as single points on its structures, strained to their own lattices, but for r²SCAN+rVV10, which is on r²SCAN's. The other functionals had the starting moments of r²SCAN's magnetic states, and tried no others. Bader's charges are from critic2. Neighbours are listed out to 3.22 Å, or to 1.22 times the nearest one's distance if that is more, and gaps are those on the k-mesh. There is no spin–orbit coupling, zero-point motion or temperature.", "known_errors": "On the cases calculated so far, the main method missed its check against published measurements, most of them taken from abstracts or at second hand: against solutes' measured enthalpies of segregation to elements' surfaces, the sign was right in 63 of 69. The size was off by 85% (0.33 eV) at the median of 30, and typically 1.7 times the measured one, and the order was right in 87% of the pairs whose measurements differ by over 30%. In a few tests, a finer k-mesh, a thicker slab or single points in a second code, our DFT code, moved a guest's change in the relaxed work by about 0.01 eV, or under 1% of its cell's work. A harder search of 9 random cases moved none by over 0.01 eV. Those forms are included, but a face, or a guest on a site, may have a lower one too. The changes in the rigid work and the traction depend far more on the guest's form, and on how it lies to the cut: with N in AlN, two equally low forms give the first as 0.0 and −1.0 eV. ", "change_in_the_relaxed_work_eV_per_guest": {"r2SCAN": -0.99, "PBEsol": -1.03, "RPBE": -0.99, "r2SCAN+rVV10": -1.01}, "agreement_on_that_change": "The methods agree on the sign. They span 0.04 eV, or 4% of their mean size.", "change_in_the_relaxed_work_percent": {"r2SCAN": -10.9, "PBEsol": -10.8, "RPBE": -12.5, "r2SCAN+rVV10": -9.8}, "change_in_the_rigid_work_eV_per_guest": {"r2SCAN": -1.08, "PBEsol": -1.12, "RPBE": -1.06, "r2SCAN+rVV10": -1.13}, "change_in_the_peak_traction_percent": {"r2SCAN": -10.8, "PBEsol": -10.4, "RPBE": -11.9, "r2SCAN+rVV10": -10.2}, "agreement_on_the_traction's_change": "The methods agree on the sign. They span 1.7 percentage points, or 16% of their mean size.", "relaxed_work_of_separation_J_per_m2": {"with_guests": {"r2SCAN": 5.11, "PBEsol": 5.46, "RPBE": 4.26, "r2SCAN+rVV10": 5.89}, "clean": {"r2SCAN": 5.74, "PBEsol": 6.12, "RPBE": 4.87, "r2SCAN+rVV10": 6.53}}, "peak_traction_GPa": {"with_guests": {"r2SCAN": 35.3, "PBEsol": 37.7, "RPBE": 30.7, "r2SCAN+rVV10": 37.7}, "clean": {"r2SCAN": 39.6, "PBEsol": 42.1, "RPBE": 34.9, "r2SCAN+rVV10": 42.0}}, "cut": {"bonds_broken_in_the_cell": "12 Ru–Ru of 2.64 Å", "outermost_atoms": "4 Ru on both faces", "gap_between_its_atomic_planes_ang": 2.13}, "perfect_crystal_r2SCAN": {"space_group": "P6_3/mmc (194)", "conventional_cell_to_which_the_indices_refer": {"a_ang": 2.704, "c_ang": 4.26, "gamma": 120.0}, "atoms": [{"element": "Ru", "neighbours_ang": "6 Ru at 2.641, 6 Ru at 2.704", "bader_charge_e": 0.0}]}, "guest_in_the_crystal_r2SCAN": {"distance_from_the_cut's_middle_ang": 1.07, "neighbours_ang": "6 Ru at 2.646, 6 Ru at 2.704", "bader_charge_e": 0.08, "expansion_along_the_normal_on_the_coarser_mesh_ang": -0.07, "that_on_the_finer_mesh_estimated_from_its_remaining_stress_ang": -0.01, "starts_on_the_coarser_mesh": [{"start": "one of the search's", "ended": "as the one given"}], "structure": {"cell_ang": [[5.408, 0.0, 0.0], [2.704, 4.684, 0.0], [0.0, 0.0, 16.976]], "atoms_ang": ["Ru -1.352 -0.770 1.083", "Ru -1.352 0.781 3.180", "Ru -1.352 -0.779 5.306", "Ru -1.352 0.781 7.427", "Ru -1.352 -0.779 9.548", "Ru -1.352 0.781 11.674", "Ru -1.352 -0.770 13.771", "Ru -0.009 1.556 1.083", "Ru -0.001 3.123 3.180", "Ru -0.001 1.561 5.306", "Ru 0.002 3.121 7.427", "Ru -0.001 1.561 9.548", "Ru -0.001 3.123 11.674", "Ru -0.009 1.556 13.771", "Ru -0.003 3.125 15.915", "Ru 1.352 -0.781 1.048", "Ru 1.352 0.780 3.180", "Ru 1.352 -0.781 5.292", "Ru 1.352 0.783 7.427", "Ru 1.352 -0.781 9.562", "Ru 1.352 0.780 11.674", "Ru 1.352 -0.781 13.806", "Ru 1.352 0.777 15.915", "Ru 2.713 1.556 1.083", "Ru 2.705 3.123 3.180", "Ru 2.705 1.561 5.306", "Ru 2.702 3.121 7.427", "Ru 2.705 1.561 9.548", "Ru 2.705 3.123 11.674", "Ru 2.713 1.556 13.771", "Ru 2.708 3.125 15.915", "Cu -1.352 0.781 15.915"]}}, "guest_on_a_face_r2SCAN": {"face": "upper", "height_over_the_host's_outermost_atom_ang": 0.11, "neighbours_ang": "3 Ru at 2.657, 6 Ru at 2.706", "bader_charge_e": 0.03, "work_function_eV": {"upper_face": 4.88, "lower_face": 5.01}, "starts_on_the_coarser_mesh": [{"start": "one of the search's", "ended": "as the one given"}], "structure": {"cell_ang": [[5.408, 0.0, 0.0], [2.704, 4.684, 0.0], [0.0, 0.0, 27.4]], "atoms_ang": ["Ru -1.351 -0.783 6.336", "Ru -1.351 0.780 8.387", "Ru -1.351 -0.781 10.515", "Ru -1.351 0.780 12.641", "Ru -1.351 -0.781 14.771", "Ru -1.351 0.780 16.900", "Ru -1.351 -0.763 19.005", "Ru 0.002 1.562 6.336", "Ru -0.001 3.123 8.378", "Ru 0.001 1.561 10.515", "Ru 0.001 3.122 12.641", "Ru 0.001 1.561 14.771", "Ru -0.003 3.124 16.889", "Ru -0.015 1.552 19.005", "Ru 0.013 3.115 21.058", "Ru 1.353 -0.781 6.339", "Ru 1.353 0.779 8.378", "Ru 1.353 -0.781 10.519", "Ru 1.353 0.780 12.641", "Ru 1.353 -0.781 14.771", "Ru 1.353 0.776 16.889", "Ru 1.353 -0.781 19.018", "Ru 1.353 0.795 21.058", "Ru 2.703 1.562 6.336", "Ru 2.706 3.123 8.378", "Ru 2.705 1.561 10.515", "Ru 2.705 3.122 12.641", "Ru 2.705 1.561 14.771", "Ru 2.709 3.124 16.889", "Ru 2.721 1.552 19.005", "Ru 2.693 3.115 21.058", "Cu -1.351 0.780 21.167"]}}, "clean_slab_r2SCAN": {"work_function_eV": 4.99, "largest_move_from_the_crystal's_sites_ang": 0.09}, "rigid_opening_with_guests_r2SCAN": {"columns": ["opening_ang", "energy_J_per_m2", "traction_GPa"], "rows": ["0 | 0.0 | -0.19", "0.25 | 0.438 | 29.4", "0.45 | 1.095 | 35.1", "0.52 | 1.34 | 35.3", "0.65 | 1.793 | 34.6", "0.9 | 2.605 | 30.3", "1.4 | 3.822 | 18.8", "2.2 | 4.776 | 6.86", "apart | 5.233 | –"]}, "rigid_opening_clean_r2SCAN": {"columns": ["opening_ang", "energy_J_per_m2", "traction_GPa"], "rows": ["0 | 0.0 | 0.15", "0.25 | 0.514 | 33.9", "0.45 | 1.261 | 39.5", "0.5 | 1.456 | 39.6", "0.65 | 2.04 | 38.6", "0.9 | 2.95 | 34.0", "1.4 | 4.334 | 21.6", "2.2 | 5.421 | 7.57", "apart | 5.916 | –"]}, "run_times": ["r²SCAN relaxation of the crystal, in VASP (2 atoms): 491 s on 16 vCPUs (AMD EPYC).", "a search of cuts and their faces on the learned potential PET-MAD (8 atoms): 147 s on 16 vCPUs (AMD EPYC).", "r²SCAN relaxation of a slab, in VASP (8 atoms): 353 s on 16 vCPUs (AMD EPYC).", "r²SCAN trial of moments, in VASP (8 atoms): 485 s on 16 vCPUs (AMD EPYC).", "r²SCAN relaxation of a slab, from a shake, in VASP (8 atoms): 817 s on 16 vCPUs (AMD EPYC).", "a search of faces in a wider cell on the learned potential PET-MAD (32 atoms): 318 s on 16 vCPUs (AMD EPYC).", "r²SCAN relaxation of a slab, in VASP, 2 runs (32 atoms): 569 to 1,309 s each on 32 vCPUs (AMD EPYC).", "r²SCAN trial of moments, in VASP (32 atoms): 3,075 s on 32 vCPUs (AMD EPYC).", "r²SCAN relaxation of a slab, from a shake, in VASP (32 atoms): 7,187 s on 32 vCPUs (AMD EPYC).", "a search of a guest's sites on the learned potential PET-MAD (32 atoms): 101 s on 16 vCPUs (AMD EPYC).", "r²SCAN single point of the closed cell, in VASP, 3 runs (32 atoms): 388 to 1,115 s each on 32 vCPUs (AMD EPYC, Intel Xeon).", "r²SCAN single point of a slab, in VASP, 4 runs (32 atoms): 1,122 to 3,268 s each on 32 vCPUs (AMD EPYC).", "r²SCAN single point of a partly opened cut, in VASP, 14 runs (32 atoms): 675 to 2,017 s each on 32 vCPUs (AMD EPYC, Intel Xeon).", "PBEsol relaxation of the crystal, in VASP (2 atoms): 73 s on 16 vCPUs (AMD EPYC).", "PBEsol single point of the closed cell, in VASP, 2 runs (32 atoms): 591 to 603 s each on 32 vCPUs (AMD EPYC).", "PBEsol single point of a slab, in VASP, 4 runs (32 atoms): 513 to 623 s each on 32 vCPUs (AMD EPYC, Intel Xeon).", "PBEsol single point of a partly opened cut, in VASP, 2 runs (32 atoms): 546 to 635 s each on 32 vCPUs (AMD EPYC).", "RPBE relaxation of the crystal, in VASP (2 atoms): 80 s on 16 vCPUs (AMD EPYC).", "RPBE single point of the closed cell, in VASP, 2 runs (32 atoms): 591 to 692 s each on 32 vCPUs (AMD EPYC).", "RPBE single point of a slab, in VASP, 4 runs (32 atoms): 513 to 935 s each on 32 vCPUs (AMD EPYC, Intel Xeon).", "RPBE single point of a partly opened cut, in VASP, 2 runs (32 atoms): 751 to 788 s each on 32 vCPUs (AMD EPYC).", "r²SCAN+rVV10 single point of the closed cell, in VASP, 2 runs (32 atoms): 766 to 1,169 s each on 32 vCPUs (AMD EPYC).", "r²SCAN+rVV10 single point of a slab, in VASP, 4 runs (32 atoms): 769 to 1,663 s each on 32 vCPUs (AMD EPYC).", "r²SCAN+rVV10 single point of a partly opened cut, in VASP, 2 runs (32 atoms): 1,291 to 1,584 s each on 32 vCPUs (AMD EPYC, Intel Xeon).", "r²SCAN relaxation of the crystal with its guest, in VASP (32 atoms): 1,289 s on 32 vCPUs (AMD EPYC)."]}